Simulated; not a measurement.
{"reaction": "HfI4 + Al(N(CH3)2)3 → Hf(N(CH3)2)I3 + Al(N(CH3)2)2I", "what": "Exchange of ligands in the gas: I on Hf changes places with N(CH3)2 on the Al of Al(N(CH3)2)3.", "about": "One reaction of two uncharged molecules in the gas. The first is a precursor for atomic layer or chemical vapour deposition, a fragment of one or the product of its earlier exchanges, and the other a co-reactant, etchant, by-product or radical that it may meet. Such reactions run where doses overlap, and are only analogues of those on a surface. The reaction was listed by rule, so the same pair may react faster in another way, and its molecules may never have been made. Each is taken as a monomer, though some, such as BH3 and many of Al's, dimerise. Formulas show which atoms are joined, and no multiple bonds.", "method": {"program": "PySCF 2.15.1, in Gaussian basis sets with density fitting. Elements beyond Kr have scalar-relativistic core potentials, and lighter ones no relativity.", "search": "The learned potential OrbMol-v2 searched each molecule's shapes, conformers and spins. It sought the path from random guesses with the bonds half made, and by drawing the free molecules together, and followed each saddle down on both sides. Isomers of one complex are taken to interconvert freely.", "structures": "The lowest few forms of each molecule and the lowest path's saddles were relaxed in ωB97X-D3(BJ), in def2-TZVP with def2-SVP on C and H. So were that path's intermediates, and the reactants' complex and the deepest one where the potential binds them by over 34 kJ/mol, in one whole spin. That functional also gave the harmonic vibrations (by finite differences), the dipoles, the Mayer bond orders and the Hirshfeld charges, whose free atoms are spherical, spin-restricted Hartree–Fock ones.", "energies": "Single points on those structures in def2-TZVPD, with no counterpoise correction. ωB97M-V is the main method, and each molecule has the spin that is lowest in it. Open shells are unrestricted, and so is a singlet saddle, pair's complex or molecule with a partly filled d shell, where ωB97X-D3(BJ) finds that lower. Those states were tested for stability only in that functional, from which the others start. The d⁰ molecules of Cr, Ru and Os were tested too, unless a doubt says otherwise, but are taken as open shells only where all four functionals prefer that by 8 kJ/mol or more, since exact exchange favours it. Other singlet molecules are restricted and untested. r²SCAN has no exact exchange, and usually puts barriers too low. Spin–orbit coupling is left out, but for the levels of free O, OH and halogen atoms, which are from separate first-order PBE0 runs in our DFT code.", "thermal_terms": "Ideal gases at 1 bar, of rigid rotors with unscaled harmonic vibrations, each in one conformer. The entropy of modes under about 100 cm⁻¹ is damped by Grimme's formula. All the methods share these terms.", "rates": "Transition-state theory from the free reactants over each saddle, with Eckart's tunnelling. That is in series with their meeting, as hard spheres 5 Å across, and with the products' parting, by detailed balance with such a meeting (or for a single product, with its falling apart at kT/h). They're forward rates, in the limit of high pressure, with any complex in a steady state. An error of 10 kJ/mol changes one eightfold at 300 °C. The shared entropies' error can be tenfold too, and isn't in the spread."}, "known_errors": ["Against measurements on small molecules, ωB97M-V missed three of our five marks. Its reaction enthalpies are off by 7 kJ/mol on average (8%) in 27 cases with no transition metal, which passed, and by 20 (24%) in 14 with one, which missed. Its 16 rates of abstraction are off threefold on average, which passed. Its 12 other rates are off twentyfold, and their changes between like cases by 106%, which missed. The worst are its only two of transition metals: Ti(NMe2)4 with NH3 is ten million times too slow, for no known reason, and Fe(CO)4 with H2, which changes spin, 20,000 times too fast. Its 20 activation energies are off by 7 kJ/mol (42%), which missed. In that order CCSD(T), which lacks that Ti case, is off by 6%, 16%, elevenfold, eightfold and 21%. Four more cases have no calculated rate. Nearly all the rates are of silanes and germanes, and none is of Mo, W, Ru, Rh or Ir, nor of an exchange between centres, a silylation, an addition to an oxo or a transfer of O.", "In 47 random cases with a rate, most of them small, a separate search from other random starts gave one over ten times higher in 1 (2%), by 300,000 times, and over ten times lower in 2.", "DFT refines only the potential's lowest saddle for a stage, unless that fails. "], "molecules": {"HfI4": {"spin": "singlet", "reacting_bonds": ["Hf–I 2.64 Å, order 1.26"], "charges_e": ["Hf +0.39"], "dipole_D": 0.0, "symmetry_number": 12}, "Al(N(CH3)2)3": {"spin": "singlet", "reacting_bonds": ["Al–N 1.78 Å, order 1.11"], "charges_e": ["Al +0.58"], "dipole_D": 0.0, "symmetry_number": 6}, "Hf(N(CH3)2)I3": {"spin": "singlet", "reacting_bonds": ["Hf–N 1.97 Å, order 1.24"], "charges_e": ["Hf +0.48"], "dipole_D": 3.38, "symmetry_number": 1}, "Al(N(CH3)2)2I": {"spin": "singlet", "reacting_bonds": ["Al–I 2.46 Å, order 1.13"], "charges_e": ["Al +0.52"], "dipole_D": 2.3, "symmetry_number": 2}}, "reaction_enthalpy_at_298_K_kJ_mol": {"ωB97M-V": -30.6, "PW6B95-D3(BJ)": -24.1, "PBE0-D3(BJ)": -29.7, "r²SCAN-D4": -26.4, "range": "6.5 kJ/mol, 23% of their mean size", "signs": "agree"}, "of_which_zero_point_kJ_mol": 0.4, "reaction_entropy_at_298_K_J_mol_K": 37.9, "ωB97M-V_reaction_free_energy_at_1_bar_kJ_mol": {"100 °C": -44.7, "200 °C": -48.4, "300 °C": -52.1, "400 °C": -55.9}, "paths": [{"whole_spin": "singlet", "tries": 100, "path": "The lowest found. A lower one may exist.", "stages": [{"no_barrier": "On the potential the free reactants can fall together into the products' complex with no barrier. ωB97X-D3(BJ) single points at 25 places on that approach, from +8 to -239 kJ/mol over those molecules in their lowest spins, show none over 4 kJ/mol, though one between two of them wouldn't show, and that functional and basis tend to bind more than ωB97M-V does."}], "lowest_complexes_found": [{"what": "the products' complex", "enthalpy_over_the_free_reactants_at_298_K_kJ_mol": {"ωB97M-V": -193.9, "PW6B95-D3(BJ)": -190.6, "PBE0-D3(BJ)": -188.0, "r²SCAN-D4": -165.0, "range": "28.9 kJ/mol, 16% of their mean size", "signs": "agree"}, "entropy_at_298_K_J_mol_K": -207.4, "parting": ["Hf–I 4.34 Å, order 0.00", "Al–N 1.94 Å, order 0.60"], "forming": ["Hf–N 2.24 Å, order 0.67", "Al–I 2.50 Å, order 1.16"], "other_bonds_between_the_two": ["Hf–N 2.24 Å, order 0.67"], "charge_on_the_first_reactants_atoms_e": -0.12}]}], "rates": {"no_saddle": "The methods enter only by the reaction's free energy, so their agreement says nothing of the rate's error.", "°C": [100, 200, 300, 400], "log10_rate_constant_cm3_per_molecule_and_s": {"hard spheres": [-9.7, -9.7, -9.6, -9.6]}, "ωB97M-V_log10_chance_per_collision": [0.0, 0.0, 0.0, 0.0], "ωB97M-V_limited_at_300_°C_by": "the reactants' meeting, so this is only a ceiling, and the need to line up can make the real rate far lower"}, "doubts": ["Some of these results are doubtful; see the notes after them."], "notes_on_the_results": {"doubts": ["At 100 °C and 1 bar a complex's free energy in ωB97M-V is 72 kJ/mol under both the free reactants' and the products'. So once collisions have cooled it the pair can be held there, and the products may come far more slowly than this rate, which counts only free reactants."]}, "run_times": ["search over shapes, conformers and spins, with the learned potential OrbMol-v2, 3 runs (5 to 20 atoms): 14 to 65 s each on 4 vCPUs (AMD EPYC).", "ωB97X-D3(BJ) relaxations and vibrations, and single points in four functionals, in PySCF, 3 runs (5 to 20 atoms): 308 to 1,381 s each on 8 vCPUs (AMD EPYC).", "search over shapes, conformers and spins, with the learned potential OrbMol-v2 (28 atoms): 123 s on 16 vCPUs (AMD EPYC).", "ωB97X-D3(BJ) relaxations and vibrations, and single points in four functionals, in PySCF (28 atoms): 1,302 s on 16 vCPUs (AMD EPYC).", "search for a reaction's path, with the learned potential OrbMol-v2 (33 atoms): 1,732 s on 16 vCPUs (AMD EPYC).", "ωB97X-D3(BJ) single points along a path, in PySCF (33 atoms): 2,865 s on 32 vCPUs (AMD EPYC).", "ωB97X-D3(BJ) relaxation of a complex, its vibrations, and single points in four functionals, in PySCF (33 atoms): 10,987 s on 32 vCPUs (AMD EPYC)."]}